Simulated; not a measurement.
{"material": "P-62m Pd₂Si(10-10) on P6₃/mmc GaS(0001)", "family": "metals on semiconductors and insulators", "design": {"substrate": "GaS", "film": "Pd2Si", "fit": 1}, "method": "One abrupt interface between two stoichiometric slabs in vacuum, at 0 K, with the film strained to the substrate. Indices are on the axes of each space group's standard setting. Each crystal was relaxed beforehand in r²SCAN+rVV10 in VASP. The learned potential PET-MAD ranked its faces and endings, and with D3 chose the arrangement, and but for magnetic metals and some other magnets set the film's thinning and inner displacements and each slab's far face, which DFT holds as they are. r²SCAN+rVV10 in our DFT code (PAW, 480 eV, dipole correction) relaxed up to 6 Å on each side of the interface, and the same atoms of each slab alone, for up to three pairs of endings. The values are those of the pair with the highest work of separation less the cost of its two cuts, which is the potential's less what the bare slabs gain in DFT. Band edges are those of the unstrained bulk crystals in HSE06, plus any spin–orbit shift from r²SCAN in VASP, lined up by the atoms' potentials in each slab's middle, and followed to the interface along any field there.", "check_against_measurements": {"summary": "The barriers were compared with published measurements on 249 pairs, whatever face was measured and with a pair's two barriers related by its measured gap, and were 0.45 eV off for electrons and 0.53 for holes (root mean square), with the largest misses on wide gaps. Their differences between two substrates under one metal beat predicting none, though for electrons only narrowly without the gaps of over 5 eV, but those between two metals on one substrate didn't: they were 0.44 eV off against 0.38, though 70% of those measured at 0.2 eV or more had the right sign. The works were compared with those of 62 pairs, mostly from liquid drops on ceramics or glass and then raised by 28% (the median by which the solid metals' calculated surface energies exceed their liquids' measured surface tensions), and were 0.76 J/m² too high on average, most of all on nitrides, SiC and diamond, and their differences were worse than predicting none (1.04 against 0.54 J/m²). The dipole is unchecked. Where two metals' barriers were calculated to differ by 0.65 eV or more, the measured difference was typically a third of that, so a ranking of metals is the calculation's, and may not hold in real contacts. The 25 electron barriers that were calculated at 0.6 eV or less, with 1.5 eV or more for holes, were 0.5 eV too low on average. About a fifth of the library was added after this comparison: most of its magnets, ordered alloys and semimetals, every crystal of over 24 atoms, and those with Pr, Nd or a noble gas. Eleven electron barriers with those metals, seven of them Cr's, were then 0.77 eV off, or 0.43 without Cr on BN, which was 2.2 eV too low. Three more were stopped unfinished.", "properties": {"electron barrier": {"bar": "missed, with an error in a change of substrate of 0.63 eV, against a bar of 0.40 and 1.31 for predicting no change", "least_change_taken_as_resolved": "0.65 eV"}, "hole barrier": {"bar": "missed, with an error in a change of substrate of 0.80 eV, against a bar of 0.40 and 1.71 for predicting no change", "least_change_taken_as_resolved": "0.8 eV"}}, "failed": {"a barrier's change between two metals on one substrate": "an error of 0.44 eV, against a bar of 0.40 and 0.38 for predicting no change", "work of separation": "an error in a change of 1.04 J/m², against a bar of 0.45 and 0.54 for predicting no change"}}, "known_limit": "Against measurements of liquid metals on crystals with a gap, this method's works of separation did worse than predicting no change. They are those of ideal, clean faces, and can be many times the measured ones, above all on diamond, SiC and nitrides.", "warnings": ["Nothing tests how far the two crystals would react in time, or whether this interface could be grown. Other faces, endings or oxygen contents can give very different values."], "substrate": {"formula": "GaS", "space_group": "P6_3/mmc", "lattice_lengths_A": [3.578, 3.578, 15.471], "face": "(0001)", "cells_in_the_ending": 1, "outer_planes_before_relaxing": "S, Ga at 1.1 Å", "on_the_relaxed_bare_face": "each element's outermost atom lies at a depth of 0.0 Å for S and 1.1 Å for Ga", "hse06_gap_eV": 2.28, "r2scan_rvv10_gap_without_spin_orbit_coupling_eV": 1.82, "spin_orbit_coupling_included": true, "bare_ionisation_energy_eV": 6.06, "bare_electron_affinity_eV": 3.79}, "film": {"formula": "Pd2Si", "space_group": "P-62m", "lattice_lengths_A": [6.466, 6.466, 3.492], "face": "(10-10)", "cells_in_the_ending": 1, "outer_planes_before_relaxing": "Pd, Si at 0.3 Å, Pd at 0.7 Å, Pd₂Si at 2.2 Å", "on_the_relaxed_bare_face": "each element's outermost atom lies at a depth of 0.0 Å for Pd and 0.2 Å for Si", "note": "The lattice lengths are the unstrained crystal's, and the bare levels the strained film's.", "bare_work_function_eV": 4.73}, "fit": "1 cell of Pd₂Si(10-10) on 2 of GaS(0001), with [0001] along [11-20], in 22.2 Å² and 51 atoms; the film is strained by +2.5% and −4.1% in the plane and +1.4% along its normal", "values": {"electron_barrier_eV": 0.35, "hole_barrier_eV": 1.93, "work_of_separation_J_per_m2": 0.73, "shortest_distance_across_A": 2.42, "interface_dipole_eV": 0.59}, "standard_errors": {}, "definitions": {"electron_barrier_eV": "The substrate's conduction edge less the Fermi level.", "hole_barrier_eV": "The Fermi level less the substrate's valence edge.", "work_of_separation_J_per_m2": "The energy to part the interface into two relaxed slabs, with the film still strained.", "shortest_distance_across_A": "The shortest distance between an atom of the substrate and one of the film.", "interface_dipole_eV": "How far joining raises the film's levels against the substrate's, from where a common vacuum level puts them."}, "search": ["the learned potential PET-MAD, with D3's dispersion, relaxed 48 placings of 3 pairs of endings, and has a work of separation of 0.93 J/m² for this one", "GaS ends, before relaxing and in one cell of its face, in S, Ga at 1.1 Å", "Pd₂Si ends, before relaxing and in one cell of its face, in Pd, Si at 0.3 Å, Pd at 0.7 Å, Pd₂Si at 2.2 Å"], "other_endings": ["in the same DFT with Pd₂Si ending in Pd, Si at 0.4 Å, Pd at 0.7 Å, Pd at 1.9 Å, which ranks 0.05 J/m² behind: electron barrier 0.32 eV, hole barrier 1.95 eV, dipole +0.55 eV and work of separation 0.78 J/m², with a bare work function of 4.66 eV for Pd₂Si and Pd–S nearest across (its joined cell's furthest atom, of Pd, moved 0.85 Å)", "in the same DFT with Pd₂Si ending in Pd₂Si, Pd at 1.5 Å, Si at 1.9 Å, Pd at 2.2 Å, which ranks 0.15 J/m² behind: electron barrier 0.32 eV, hole barrier 1.96 eV, dipole +0.56 eV and work of separation 0.67 J/m², with a bare work function of 4.67 eV for Pd₂Si and Pd–S nearest across (its joined cell's furthest atom, of Pd, moved 0.27 Å)"], "bonding": "shortest distance across 2.42 Å (Pd–S, the film's atom first); contacts within 1.17 times their covalent radii and 0.7 Å of both atoms' shortest: Pd–S 9.0 per nm² at 2.42–2.67 Å", "structure": {"cell_A": [[3.578, 0.0, 0.0], [0.0, 6.198, 0.0], [0.0, 0.0, 51.2]], "symbols": "S Ga Ga S S Ga Ga S S Ga Ga S S Ga Ga S S Ga Ga S S Ga Ga S Pd Si Pd Pd Pd Si Pd Si Pd Pd Si Pd Pd Pd Si Pd Si Pd Pd Si Pd Pd Pd Si Pd Si Pd", "substrate_atoms": 24, "positions_from_the_learned_potential_A": [[0.0, 2.07, 6.7], [1.79, 1.04, 7.78], [1.79, 1.03, 10.23], [0.0, 2.07, 11.31], [1.79, 1.03, 14.46], [0.0, 2.07, 15.53], [0.0, 2.07, 17.97], [1.79, 1.03, 19.04], [0.0, 2.07, 22.19], [1.79, 1.05, 23.28], [1.82, 1.07, 25.75], [0.03, 2.09, 26.9], [1.79, 5.17, 6.7], [3.58, 4.13, 7.78], [0.0, 4.13, 10.23], [1.79, 5.16, 11.31], [0.0, 4.13, 14.46], [1.79, 5.16, 15.53], [1.79, 5.16, 17.97], [0.0, 4.13, 19.04], [1.79, 5.16, 22.19], [3.58, 4.13, 23.25], [3.58, 4.08, 25.68], [1.8, 5.13, 26.73], [1.8, 4.68, 44.5], [0.01, 0.04, 44.28], [0.01, 2.39, 44.02], [1.8, 0.7, 42.59], [0.01, 4.73, 42.36], [1.8, 3.11, 42.53], [0.02, 2.26, 41.0], [0.02, 6.17, 40.52], [1.81, 4.29, 40.2], [1.81, 1.23, 39.04], [0.01, 3.04, 38.72], [0.02, 5.35, 38.31], [1.81, 3.71, 36.81], [0.02, 1.59, 36.81], [1.81, 6.16, 36.81], [0.02, 5.35, 35.32], [0.02, 3.04, 34.91], [1.81, 1.23, 34.59], [1.81, 4.33, 33.41], [0.03, 6.18, 33.11], [0.01, 2.28, 32.62], [1.8, 0.74, 31.08], [0.01, 4.71, 31.26], [1.8, 3.12, 31.07], [0.01, 2.45, 29.44], [0.01, 0.11, 29.51], [1.8, 4.79, 29.08]], "relaxed_positions_A": [[0.0, 2.07, 6.7], [1.79, 1.04, 7.78], [1.79, 1.03, 10.23], [0.0, 2.07, 11.31], [1.79, 1.03, 14.46], [0.0, 2.07, 15.53], [0.0, 2.07, 17.97], [1.79, 1.03, 19.04], [0.0, 2.07, 22.19], [1.79, 1.04, 23.28], [1.8, 1.08, 25.74], [0.01, 2.11, 26.87], [1.79, 5.17, 6.7], [3.58, 4.13, 7.78], [0.0, 4.13, 10.23], [1.79, 5.16, 11.31], [0.0, 4.13, 14.46], [1.79, 5.16, 15.53], [1.79, 5.16, 17.97], [0.0, 4.13, 19.04], [1.79, 5.16, 22.19], [3.58, 4.13, 23.24], [3.58, 4.11, 25.66], [1.8, 5.14, 26.74], [1.8, 4.71, 44.56], [0.01, 0.06, 44.34], [0.01, 2.41, 44.09], [1.8, 0.72, 42.66], [0.01, 4.75, 42.43], [1.8, 3.13, 42.59], [0.01, 2.28, 41.07], [0.02, 6.2, 40.59], [1.8, 4.31, 40.27], [1.8, 1.25, 39.11], [0.01, 3.06, 38.79], [0.01, 5.37, 38.37], [1.8, 3.73, 36.88], [0.01, 1.61, 36.88], [1.8, 6.18, 36.88], [0.01, 5.37, 35.39], [0.01, 3.06, 34.98], [1.8, 1.26, 34.66], [1.8, 4.31, 33.46], [0.02, 6.18, 33.17], [0.01, 2.26, 32.68], [1.8, 0.74, 31.08], [0.01, 4.73, 31.32], [1.8, 3.13, 31.11], [0.01, 2.44, 29.51], [0.01, 0.11, 29.55], [1.8, 4.77, 29.13]], "largest_force_eV_per_A": 0.01}, "run_times": ["structure search with the learned potential PET-MAD and D3 (51 atoms): 156 s on 16 vCPUs (AMD EPYC).", "r²SCAN+rVV10 potentials and edges of a bulk crystal in our DFT code (8 atoms): 5 s on 16 vCPUs (AMD EPYC).", "HSE06 band edges of a bulk crystal in our DFT code (8 atoms): 5 s on 16 vCPUs (AMD EPYC).", "r²SCAN+rVV10 relaxation of a slab in our DFT code, 7 runs (24 to 51 atoms): 32 to 454 s each on 16 vCPUs (AMD EPYC, Intel Xeon).", "r²SCAN+rVV10 single point of a slab in our DFT code, 7 runs (24 to 51 atoms): 28 to 305 s each on 16 vCPUs (AMD EPYC, Intel Xeon)."]}